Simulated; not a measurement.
{"series": "Wet etching of Si(CH₃)(OH)₂–OSiH₃ by water", "what_changes": "the number of explicit waters", "about": "These values are gathered from the members' own records, and the series may have further members that aren't given here. A pair of members is compared in the methods that have both. The methods disagree on it if two put it in opposite orders, each by more than any stated margin, and it's otherwise too close to tell if one is within that margin. Signs are counted likewise. A percentage is null where the mean size is within the margin. Agreement between methods doesn't show that they're right.", "quantities": [{"quantity": "the free-energy barrier at 25 °C, in kJ/mol, as the largest rise from the separate reactants, their complex or an intermediate", "methods_and_checks": ["Each cluster is a free molecule, whose name gives the bond that breaks after a dash, or as atoms 1 and 2 of its SMILES, and one step's rate isn't a film's etch rate. The functionals' values are def2-TZVPD single points by PySCF 2.15.1, in SMD water unless another continuum is named, on B3LYP-D4's structures, which a learned potential proposed, and with B3LYP-D4's vibrations. Any CCSD(T) is Psi4 1.11's DLPNO, with MP2's correction to the basis limit and ωB97M-V's solvation. The separate reactants are the cluster alone, and the etchant with its waters, each at 1 mol/L but for water, which is pure. Every method's barrier is along the path whose top is the lowest found by ωB97M-V, though it may start from a minimum beside that path, and every method's highest free energy is on that same path, which needn't be the lowest by the other methods. These calculations missed their check against measurements. ωB97M-V's barriers are 13 kJ/mol (17%) off on average for molecules in water, and order 49 of 53 clearly different pairs rightly, but its differences are about as far off as the measured ones are large. Against films' etch rates it's 27 kJ/mol (30%) off for Si, Ge and their compounds, and 44 (54%) too low for metals' oxides. It orders only 24 of 35 clear pairs of films rightly, and wrongly makes nitride faster than silica in dilute HF, and Ge slower than Si in H₂O₂."], "members": [{"member": "no further water molecules", "note": "Associative.", "ωB97M-V": 150.6, "PBE0-D3(BJ)": 148.3, "r²SCAN-D4": 144.3, "LC-ωPBE-D3(BJ)": 153.4, "CCSD(T)": 159.6, "ωB97M-V in C-PCM": 152.3}, {"member": "1 further water molecule", "note": "Direct.", "ωB97M-V": 128.6, "PBE0-D3(BJ)": 124.2, "r²SCAN-D4": 115.4, "LC-ωPBE-D3(BJ)": 128.3, "CCSD(T)": 137.3, "ωB97M-V in C-PCM": 131.1}, {"member": "2 further water molecules", "note": "Associative.", "ωB97M-V": 116.5, "PBE0-D3(BJ)": 109.5, "r²SCAN-D4": 99.4, "LC-ωPBE-D3(BJ)": 115.9, "CCSD(T)": 128.1, "ωB97M-V in C-PCM": 124.6}, {"member": "3 further water molecules", "note": "Associative.", "ωB97M-V": 108.6, "PBE0-D3(BJ)": 102.9, "r²SCAN-D4": 94.2, "LC-ωPBE-D3(BJ)": 108.7, "CCSD(T)": 117.7, "ωB97M-V in C-PCM": 113.4}, {"member": "4 further water molecules", "note": "Associative.", "ωB97M-V": 101.4, "PBE0-D3(BJ)": 99.0, "r²SCAN-D4": 87.6, "LC-ωPBE-D3(BJ)": 101.3, "ωB97M-V in C-PCM": 107.2}, {"member": "6 further water molecules", "note": "Associative.", "ωB97M-V": 103.7, "PBE0-D3(BJ)": 91.9, "r²SCAN-D4": 85.6, "LC-ωPBE-D3(BJ)": 101.8, "ωB97M-V in C-PCM": 105.0}], "agreement": {"margin": 4.0, "all methods": {"on_each_member's_sign": {"agree": 6, "disagree": 0}, "on_each_pair's_order": {"agree": 13, "disagree": 0, "too_close_to_tell": 2}}, "PBE0-D3(BJ) against ωB97M-V": {"on_each_member's_sign": {"agree": 6, "disagree": 0}, "on_each_pair's_order": {"agree": 13, "disagree": 0, "too_close_to_tell": 2}, "mean_difference": -5.6, "mean_absolute_difference_as_percent_of_the_mean_size": 4.7, "mean_absolute_difference_in_changes_between_members_as_percent_of_their_mean_size": 19.1}, "r²SCAN-D4 against ωB97M-V": {"on_each_member's_sign": {"agree": 6, "disagree": 0}, "on_each_pair's_order": {"agree": 14, "disagree": 0, "too_close_to_tell": 1}, "mean_difference": -13.8, "mean_absolute_difference_as_percent_of_the_mean_size": 11.7, "mean_absolute_difference_in_changes_between_members_as_percent_of_their_mean_size": 21.7}, "LC-ωPBE-D3(BJ) against ωB97M-V": {"on_each_member's_sign": {"agree": 6, "disagree": 0}, "on_each_pair's_order": {"agree": 14, "disagree": 0, "too_close_to_tell": 1}, "mean_difference": 0.0, "mean_absolute_difference_as_percent_of_the_mean_size": 0.8, "mean_absolute_difference_in_changes_between_members_as_percent_of_their_mean_size": 7.9}, "ωB97M-V in C-PCM against ωB97M-V": {"on_each_member's_sign": {"agree": 6, "disagree": 0}, "on_each_pair's_order": {"agree": 14, "disagree": 0, "too_close_to_tell": 1}, "mean_difference": 4.03, "mean_absolute_difference_as_percent_of_the_mean_size": 3.4, "mean_absolute_difference_in_changes_between_members_as_percent_of_their_mean_size": 14.8}, "CCSD(T) against ωB97M-V": {"on_each_member's_sign": {"agree": 4, "disagree": 0}, "on_each_pair's_order": {"agree": 6, "disagree": 0}, "mean_difference": 9.6, "mean_absolute_difference_as_percent_of_the_mean_size": 7.6, "mean_absolute_difference_in_changes_between_members_as_percent_of_their_mean_size": 6.4}}}, {"quantity": "the path's highest free energy above the separate reactants at 25 °C, in kJ/mol", "methods_and_checks": ["Each cluster is a free molecule, whose name gives the bond that breaks after a dash, or as atoms 1 and 2 of its SMILES, and one step's rate isn't a film's etch rate. The functionals' values are def2-TZVPD single points by PySCF 2.15.1, in SMD water unless another continuum is named, on B3LYP-D4's structures, which a learned potential proposed, and with B3LYP-D4's vibrations. Any CCSD(T) is Psi4 1.11's DLPNO, with MP2's correction to the basis limit and ωB97M-V's solvation. The separate reactants are the cluster alone, and the etchant with its waters, each at 1 mol/L but for water, which is pure. Every method's barrier is along the path whose top is the lowest found by ωB97M-V, though it may start from a minimum beside that path, and every method's highest free energy is on that same path, which needn't be the lowest by the other methods. These calculations missed their check against measurements. ωB97M-V's barriers are 13 kJ/mol (17%) off on average for molecules in water, and order 49 of 53 clearly different pairs rightly, but its differences are about as far off as the measured ones are large. Against films' etch rates it's 27 kJ/mol (30%) off for Si, Ge and their compounds, and 44 (54%) too low for metals' oxides. It orders only 24 of 35 clear pairs of films rightly, and wrongly makes nitride faster than silica in dilute HF, and Ge slower than Si in H₂O₂."], "members": [{"member": "no further water molecules", "ωB97M-V": 150.6, "PBE0-D3(BJ)": 148.3, "r²SCAN-D4": 144.3, "LC-ωPBE-D3(BJ)": 153.4, "CCSD(T)": 159.6, "ωB97M-V in C-PCM": 152.3}, {"member": "1 further water molecule", "ωB97M-V": 128.6, "PBE0-D3(BJ)": 124.2, "r²SCAN-D4": 115.4, "LC-ωPBE-D3(BJ)": 128.3, "CCSD(T)": 137.3, "ωB97M-V in C-PCM": 131.1}, {"member": "2 further water molecules", "ωB97M-V": 116.5, "PBE0-D3(BJ)": 109.5, "r²SCAN-D4": 99.4, "LC-ωPBE-D3(BJ)": 115.9, "CCSD(T)": 128.1, "ωB97M-V in C-PCM": 124.6}, {"member": "3 further water molecules", "ωB97M-V": 108.6, "PBE0-D3(BJ)": 102.9, "r²SCAN-D4": 94.2, "LC-ωPBE-D3(BJ)": 108.7, "CCSD(T)": 117.7, "ωB97M-V in C-PCM": 113.4}, {"member": "4 further water molecules", "ωB97M-V": 101.4, "PBE0-D3(BJ)": 99.0, "r²SCAN-D4": 87.6, "LC-ωPBE-D3(BJ)": 101.3, "ωB97M-V in C-PCM": 107.2}, {"member": "6 further water molecules", "ωB97M-V": 103.7, "PBE0-D3(BJ)": 91.9, "r²SCAN-D4": 85.6, "LC-ωPBE-D3(BJ)": 101.8, "ωB97M-V in C-PCM": 105.0}], "agreement": {"margin": 4.0, "all methods": {"on_each_member's_sign": {"agree": 6, "disagree": 0}, "on_each_pair's_order": {"agree": 13, "disagree": 0, "too_close_to_tell": 2}}, "PBE0-D3(BJ) against ωB97M-V": {"on_each_member's_sign": {"agree": 6, "disagree": 0}, "on_each_pair's_order": {"agree": 13, "disagree": 0, "too_close_to_tell": 2}, "mean_difference": -5.6, "mean_absolute_difference_as_percent_of_the_mean_size": 4.7, "mean_absolute_difference_in_changes_between_members_as_percent_of_their_mean_size": 19.1}, "r²SCAN-D4 against ωB97M-V": {"on_each_member's_sign": {"agree": 6, "disagree": 0}, "on_each_pair's_order": {"agree": 14, "disagree": 0, "too_close_to_tell": 1}, "mean_difference": -13.8, "mean_absolute_difference_as_percent_of_the_mean_size": 11.7, "mean_absolute_difference_in_changes_between_members_as_percent_of_their_mean_size": 21.7}, "LC-ωPBE-D3(BJ) against ωB97M-V": {"on_each_member's_sign": {"agree": 6, "disagree": 0}, "on_each_pair's_order": {"agree": 14, "disagree": 0, "too_close_to_tell": 1}, "mean_difference": 0.0, "mean_absolute_difference_as_percent_of_the_mean_size": 0.8, "mean_absolute_difference_in_changes_between_members_as_percent_of_their_mean_size": 7.9}, "ωB97M-V in C-PCM against ωB97M-V": {"on_each_member's_sign": {"agree": 6, "disagree": 0}, "on_each_pair's_order": {"agree": 14, "disagree": 0, "too_close_to_tell": 1}, "mean_difference": 4.03, "mean_absolute_difference_as_percent_of_the_mean_size": 3.4, "mean_absolute_difference_in_changes_between_members_as_percent_of_their_mean_size": 14.8}, "CCSD(T) against ωB97M-V": {"on_each_member's_sign": {"agree": 4, "disagree": 0}, "on_each_pair's_order": {"agree": 6, "disagree": 0}, "mean_difference": 9.6, "mean_absolute_difference_as_percent_of_the_mean_size": 7.6, "mean_absolute_difference_in_changes_between_members_as_percent_of_their_mean_size": 6.4}}}]}